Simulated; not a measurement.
{"series": "Local modes of N_i in α-quartz SiO₂, by charge", "what_changes": "the charge", "about": "These values are gathered from the members' own records, and the series may have further members that aren't given here. A pair of members is compared in the methods that have both. The methods disagree on it if two put it in opposite orders, each by more than any stated margin, and it's otherwise too close to tell if one is within that margin. Signs are counted likewise. A percentage is null where the mean size is within the margin. Agreement between methods doesn't show that they're right.", "quantities": [{"quantity": "the harmonic wavenumber of the highest local vibrational mode of the defect's light atoms and their neighbours, in cm⁻¹", "methods_and_checks": ["Plane-wave PAW DFT in VASP, by finite displacements, in cells of 64 to 224 sites. Each method relaxes the defect itself, on one fixed lattice. A mode counts as local only outside the host's phonon bands, so a defect with none may still vibrate faster than one whose mode lies in a gap between them. Another method's value is for the mode that is highest in r²SCAN, though it may not be that method's own highest. It's r²SCAN's value times their ratio, which may be from a smaller cell or fewer k-points. A small v is a vacancy. For modes of heavier atoms, r²SCAN passed a check against 45 measured lines in semiconductors, with none in an oxide. It found no mode for one. Its harmonic values of the rest were 2.0% off on average and 9% at worst, and its changes between defects in one host were 8% off, with the right sign in 269 of the 270 that were over 3%. HSE06 was about 2% off, and PBEsol and RPBE 3 to 4% too low."], "members": [{"member": "-1", "note": "In r²SCAN it lies in the gap between the host's phonon bands, from 861 to 1062 cm⁻¹. The light atom with the largest share is N (52%), which is nearest to O at 1.46 Å and Si at 1.70 Å.", "r²SCAN": 989.0, "HSE06": 1067.0, "PBEsol": 997.0, "RPBE": 959.0}, {"member": "0", "note": "In r²SCAN it lies 4% above the host's phonon bands, but so near them that the longest longitudinal optical waves, which the cell lacks, may reach it. The light atom with the largest share is N (53%), which is nearest to O at 1.32 Å and Si at 1.74 Å.", "r²SCAN": 1280.0, "HSE06": 1361.0, "PBEsol": 1282.0, "RPBE": 1252.0}, {"member": "+1", "note": "In r²SCAN it lies 30% above the host's phonon bands. The light atom with the largest share is N (52%), which is nearest to O at 1.21 Å and Si at 1.86 Å.", "r²SCAN": 1596.0, "HSE06": 1742.0, "PBEsol": 1556.0, "RPBE": 1534.0}], "agreement": {"margin": 10.0, "all methods": {"on_each_member's_sign": {"agree": 3, "disagree": 0}, "on_each_pair's_order": {"agree": 3, "disagree": 0}}, "HSE06 against r²SCAN": {"on_each_member's_sign": {"agree": 3, "disagree": 0}, "on_each_pair's_order": {"agree": 3, "disagree": 0}, "mean_difference": 102.0, "mean_absolute_difference_as_percent_of_the_mean_size": 7.9, "mean_absolute_difference_in_changes_between_members_as_percent_of_their_mean_size": 11.2}, "PBEsol against r²SCAN": {"on_each_member's_sign": {"agree": 3, "disagree": 0}, "on_each_pair's_order": {"agree": 3, "disagree": 0}, "mean_difference": -10.0, "mean_absolute_difference_as_percent_of_the_mean_size": 1.3, "mean_absolute_difference_in_changes_between_members_as_percent_of_their_mean_size": 7.9}, "RPBE against r²SCAN": {"on_each_member's_sign": {"agree": 3, "disagree": 0}, "on_each_pair's_order": {"agree": 3, "disagree": 0}, "mean_difference": -40.0, "mean_absolute_difference_as_percent_of_the_mean_size": 3.1, "mean_absolute_difference_in_changes_between_members_as_percent_of_their_mean_size": 5.6}}}]}